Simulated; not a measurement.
{"property": "local vibrational modes of a defect", "host": "4H-SiC", "formula": "SiC", "defect": "S on a site of C paired with an interstitial N", "symbol": "S_C–N_i", "charge": "-1", "space_group_of_the_host": "P6_3mc", "series": ["Local modes of an interstitial N paired with another defect, in 4H-SiC", "Local modes of S_C–N_i in 4H-SiC, by charge", "Local modes of S_C–N_i(-1) across hosts"], "method": "Every value is calculated by DFT, and not measured, in the plane-wave PAW program VASP 6.6.1, and is in the meta-GGA r²SCAN unless it's under another method's name. The cell has 96 sites, on the lattice of r²SCAN in our DFT code, with one mean-value k-point, a cutoff of 500 eV and the PAW files C_GW_new, N_GW_new, S_GW and Si. Its charge has a uniform background, and its forces no correction for that. Each run began with a rough one in PBEsol, from neutral atoms, whose mismatch in charge can set off a BRMIX warning there. The form and spin that it starts from were the lowest at this charge in HSE06, in a search of many sites, shapes and spins in our DFT code, on an earlier build, in which this charge is stable for some Fermi levels. That leaves out states whose carrier spreads into the host's bands. Such a search misses a lower form in about 4% of cases. r²SCAN relaxed that start, and moved the light atom (N#1) by ±0.02 Å along three axes. The other force constants began as the perfect supercell's in r²SCAN, with guessed springs for new bonds. Those that a local mode needs were then calculated, by further moves along it, until at least 95% of it lay along calculated moves. That analysis is by our own code. To compare methods, the screened hybrid HSE06 and the GGAs PBEsol and RPBE were each set to relax the defect in that cell, and to move it there along the highest of those modes, up to three (only the highest of a degenerate set), allowing for a small change in their shape. All keep that one lattice. Each method's own would change its values. There is no dispersion term, spin–orbit coupling, temperature or zero-point expansion of the lattice.", "lab_check": "For modes of heavier atoms, r²SCAN passed a check against 45 measured lines in semiconductors, with none in an oxide. It found no mode for one. Its harmonic values of the rest were 2.0% off on average and 9% at worst, and its changes between defects in one host were 8% off, with the right sign in 269 of the 270 that were over 3%. HSE06 was about 2% off, and PBEsol and RPBE 3 to 4% too low. Over both H and heavier atoms, 45 isotope shifts were 4.6% off. Most of the measured lines were read in abstracts, reviews and tables, and no mode in a gap of the host's bands was among them.", "known_error": "In 95 defects in oxides, nitrides and other crystals with wide gaps, a cell of about twice this size changed local modes by 0.5% on average and 2.6% at most, but for one that relaxed otherwise. A 2×2×2 k-mesh changed those of about 120 defects by 0.2% on average and 3% at most. Harder PAW files at 950 eV changed 115 defects' modes by 0.5% on average and 7% at most. Moving every atom changed three defects' by at most 0.2%. A mode near a band's edge can count as local in one cell and not in another, and one can be missed if it's weakly localised, above all in a gap, or if it lies mostly on a displaced neighbour. Under 1,000 cm⁻¹ HSE06's values, which come from its forces, are now and then rough. ", "definitions": "A local mode here lies outside the perfect crystal's phonon bands (over 1% above their top, or in a gap and 2.5% clear of them), and has at least 30% of its kinetic energy on the light atoms and their neighbours. The defect's other atoms may have modes of their own, which are given apart, and only where they were calculated and lie over 2% above the bands. The point group is that of the atoms within about 3 Å of the defect, to 0.05 Å. Modes that it makes degenerate are given as one, at their mean, since the cell's shape and its k-points can split them, and can lower the point group too. Wavenumbers are harmonic unless they're called anharmonic, and are for each element's commonest isotope. Whether a mode shows in infrared absorption or Raman scattering isn't calculated. A light atom's force constants and own wavenumbers are with every other atom held, along its three principal axes, and aren't lines of a spectrum. Its quartiles are those of the wavenumbers among which its kinetic energy along that axis is shared once all atoms move. Inside the host's bands these are rough, since they rest mostly on the perfect crystal's force constants, and are no sharp lines. A small v is a vacancy.", "notes": ["With a lower form at another charge, this charge is never the lowest in HSE06, at any Fermi level in the gap."], "structure_in_r²SCAN": {"shape": "One S lies on a 4-fold site of C, with 4 Si at 2.08 to 2.28 Å and 1 N at 2.36 Å. One N lies between the sites, with 4 Si at 1.75 to 1.82 Å. Those two atoms are 2.36 Å apart.", "point_group": "Cs", "atoms_Å": {"N#1": "0.000 0.000 0.000", "Si#2": "-1.593 0.574 -0.458", "Si#3": "1.594 0.573 -0.457", "Si#4": "0.002 -0.099 1.771", "Si#5": "0.001 -1.727 -0.559", "S#6": "0.000 1.874 -1.435", "C#7": "1.681 -1.104 -1.322", "C#8": "-1.705 0.814 1.426", "C#9": "1.706 0.811 1.426", "C#10": "-1.679 -1.104 -1.323"}, "largest_force_left_eV/Å": 0.006}, "electrons_in_r²SCAN": {"net_spin_μB": 0, "least_gap_within_one_spin_at_the_k_point_eV": 2.02, "energies_of_other_net_spins_above_it_unrelaxed_eV": {"2 μB": 2.14}}, "top_of_the_host's_phonon_bands_in_r²SCAN": "956 cm⁻¹, from the force constants of a perfect cell of 160 sites. Those lack the long-range field of the longest longitudinal optical waves, which may lie higher, or in a gap. Without that field a gap among the optical bands can also close, and a mode in it then isn't listed.", "local_modes": [{"r²SCAN_wavenumber_cm⁻¹": 1033, "degeneracy": 1, "lies": "8% above the host's phonon bands", "shares_of_its_kinetic_energy": {"N#1": 0.54, "C#8": 0.09, "C#9": 0.09, "C#7": 0.06, "C#10": 0.06, "Si#2": 0.03, "Si#3": 0.03}, "moves_for_a_longest_of_1": {"N#1": "1.00 0.00 0.00", "Si#2": "-0.16 0.05 -0.04", "Si#3": "-0.16 -0.05 0.04", "C#7": "-0.18 0.18 0.27", "C#8": "-0.23 0.22 0.30", "C#9": "-0.23 -0.22 -0.30", "C#10": "-0.17 -0.17 -0.27"}, "changes_of_bonds_with_those_moves": {"N#1–Si#2": 1.08, "N#1–Si#3": -1.08}, "direction_of_N#1's_move": "90° from the c axis", "isotopes_in_r²SCAN": [{"change": "¹⁵N in place of ¹⁴N at N#1", "wavenumber_cm⁻¹": 1015, "shift_cm⁻¹": -18.2}], "by_method_cm⁻¹": {"r²SCAN": 1033, "HSE06": 1042, "PBEsol": 1005, "RPBE": 1011}, "methods'_range_as_%_of_their_mean": 3.7}], "light_atoms_in_r²SCAN": [{"atom": "N#1", "neighbours_Å": {"Si#2": 1.754, "Si#3": 1.754, "Si#4": 1.774, "Si#5": 1.815}, "principal_axes": [{"axis": "-1.00 0.01 0.00", "force_constant_eV/Å²": 39.1, "own_wavenumber_cm⁻¹": 871, "quartiles_cm⁻¹": [710, 1030, 1030]}, {"axis": "0.00 -0.32 0.95", "force_constant_eV/Å²": 28.6, "own_wavenumber_cm⁻¹": 745, "quartiles_cm⁻¹": [550, 790, 960]}, {"axis": "0.01 0.95 0.32", "force_constant_eV/Å²": 21.8, "own_wavenumber_cm⁻¹": 650, "quartiles_cm⁻¹": [510, 610, 770]}]}], "bonds_by_method_Å": {"mean from N#1 to Si#2, Si#3, Si#4 and Si#5": {"r²SCAN": 1.774, "HSE06": 1.774, "PBEsol": 1.785, "RPBE": 1.786}}, "host_crystal": {"primitive_cell_Å": ["3.0779 0.0000 0.0000", "-1.5390 2.6655 0.0000", "0.0000 0.0000 10.0772"], "supercell_matrices": {"96 sites": [[4, 2, 0], [-2, 2, 0], [1, 2, 1]]}}, "run_times": ["r²SCAN relaxation, force constants and local modes, in VASP, in the small cell (97 atoms): 1,669 s on 16 vCPUs (Intel Xeon).", "HSE06 relaxation and displacements, in VASP, in the small cell (97 atoms): 744 s on 32 vCPUs (AMD EPYC).", "PBEsol relaxation and displacements, in VASP, in the small cell (97 atoms): 279 s on 16 vCPUs (AMD EPYC).", "RPBE relaxation and displacements, in VASP, in the small cell (97 atoms): 263 s on 16 vCPUs (AMD EPYC).", "r²SCAN single point at another spin, in VASP, in the small cell (97 atoms): 93 s on 16 vCPUs (AMD EPYC)."]}